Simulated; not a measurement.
{"formula": "In2Zr3OF12", "space_group": "R-3m", "property": "Bader charges", "method": {"name": "r²SCAN, with Bader's analysis of the density", "program": "our DFT code", "known_error": "In our tests on over 100 crystals, our DFT code's and VASP's mean charges of an element differed by 0.01 e in the median, and by about 0.3 e at most, in perchlorates, where our DFT code's match a calculation with all the electrons."}, "notes": ["A Bader charge is not an oxidation state: in a salt it's usually smaller, and in an alloy it also counts how the atoms share the space.", "Our own script averages the atoms' charges, and gives any maximum of the density on a bond between two like atoms of a non-metal or metalloid to those atoms.", "The remaining notes are on the crystal's structure and ground state.", "The gap of a halide in r²SCAN is typically 25 to 35% too narrow, by our tests."], "structure": {"cell": {"a": 7.725, "c": 29.891}, "sites": [["In", "3a", 0, 0, 0], ["In", "3b", 0, 0, 0.5], ["In", "6c", 0, 0, 0.1453], ["Zr", "18h", 0.151, 0.849, 0.2731], ["O", "6c", 0, 0, 0.2886], ["F", "18f", 0.3509, 0, 0], ["F", "18h", 0.1116, 0.8884, 0.5947], ["F", "18h", 0.1424, 0.8576, 0.2058], ["F", "18h", 0.1657, 0.8343, 0.9253]], "relaxed_in": "r²SCAN", "starting_structure": "a guess, made by putting other elements into another crystal's structure, and relaxing or resizing it with learned potentials"}, "values": {"mean_charges_e": {"In": 0.98, "Zr": 2.87, "O": -1.27, "F": -0.77}, "mean_basin_volumes_Å3": {"In": 28.5, "Zr": 9.4, "O": 12.8, "F": 13.3}}, "ground_state": {"method": "r²SCAN", "program": "our DFT code", "energy_above_hull_meV_per_atom": 0, "magnetic_order": "none"}, "run_times": {"this_property": ["Our DFT code, r²SCAN single point with Bader charges (36 atoms, 108 k-points): 16 s on 16 vCPUs (AMD EPYC)."]}}